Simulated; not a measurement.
{"formula": "FrBaSbS4", "space_group": "P2_1/m", "property": "Bader charges", "method": {"name": "r²SCAN+rVV10, with Bader's analysis of the density", "program": "our DFT code", "known_error": "In our tests on over 100 crystals, our DFT code's and VASP's mean charges of an element differed by 0.01 e in the median, and by about 0.3 e at most, in perchlorates, where our DFT code's match a calculation with all the electrons."}, "notes": ["A Bader charge is not an oxidation state: in a salt it's usually smaller, and in an alloy it also counts how the atoms share the space.", "Our own script averages the atoms' charges, and gives any maximum of the density on a bond between two like atoms of a non-metal or metalloid to those atoms.", "The values leave out spin–orbit coupling.", "The remaining notes are on the crystal's structure and ground state.", "Nearly all the compounds of Fr from which the hull is built are copies of like elements' compounds, so a missing competing phase is likelier than usual.", "The gap in r²SCAN+rVV10 is typically 20 to 30% too narrow, by our tests."], "structure": {"cell": {"a": 7.105, "b": 7.119, "c": 9.741, "beta": 108.53}, "sites": [["Fr", "2e", 0.2066, 0.25, 0.4274], ["Ba", "2e", 0.2685, 0.25, 0.9544], ["Sb", "2e", 0.6961, 0.25, 0.8077], ["S", "2e", 0.879, 0.25, 0.0554], ["S", "2e", 0.9012, 0.25, 0.6634], ["S", "4f", 0.5152, 0.0097, 0.2333]], "relaxed_in": "r²SCAN+rVV10", "starting_structure": "a guess, made by putting other elements into another crystal's structure, with its cell estimated from like compounds, by learned potentials and a fit to DFT's volumes"}, "values": {"mean_charges_e": {"Fr": 0.85, "Ba": 1.52, "Sb": 1.61, "S": -1.0}, "mean_basin_volumes_Å3": {"Fr": 43.8, "Ba": 27.2, "Sb": 18.3, "S": 35.8}}, "ground_state": {"method": "r²SCAN+rVV10", "program": "our DFT code", "energy_above_hull_meV_per_atom": 0, "magnetic_order": "none"}, "run_times": {"this_property": ["Our DFT code, r²SCAN+rVV10 single point with Bader charges (14 atoms, 90 k-points): 22 s on 16 vCPUs (Intel Xeon)."]}}